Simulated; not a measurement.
{"series": "Wet etching by HF₂⁻, with no further water molecules: Si(OH)₃ bound to N", "what_changes": "the group that leaves", "about": "These values are gathered from the members' own records, and the series may have further members that aren't given here. A pair of members is compared in the methods that have both. The methods disagree on it if two put it in opposite orders, each by more than any stated margin, and it's otherwise too close to tell if one is within that margin. Signs are counted likewise. A percentage is null where the mean size is within the margin. Agreement between methods doesn't show that they're right.", "quantities": [{"quantity": "the free-energy barrier at 25 °C, in kJ/mol, as the largest rise from the separate reactants, their complex or an intermediate", "methods_and_checks": ["Each cluster is a free molecule, whose name gives the bond that breaks after a dash, or as atoms 1 and 2 of its SMILES, and one step's rate isn't a film's etch rate. The functionals' values are def2-TZVPD single points by PySCF 2.15.1, in SMD water unless another continuum is named, on B3LYP-D4's structures, which a learned potential proposed, and with B3LYP-D4's vibrations. Any CCSD(T) is Psi4 1.11's DLPNO, with MP2's correction to the basis limit and ωB97M-V's solvation. The separate reactants are the cluster alone, and the etchant with its waters, each at 1 mol/L but for water, which is pure. Every method's barrier is along the path whose top is the lowest found by ωB97M-V, though it may start from a minimum beside that path, and every method's highest free energy is on that same path, which needn't be the lowest by the other methods. These calculations missed their check against measurements. ωB97M-V's barriers are 13 kJ/mol (17%) off on average for molecules in water, and order 49 of 53 clearly different pairs rightly, but its differences are about as far off as the measured ones are large. Against films' etch rates it's 27 kJ/mol (30%) off for Si, Ge and their compounds, and 44 (54%) too low for metals' oxides. It orders only 24 of 35 clear pairs of films rightly, and wrongly makes nitride faster than silica in dilute HF, and Ge slower than Si in H₂O₂.", "The continuum alone hydrates a small ion too weakly, so with few waters the separate reactants lie too high, by tens of kJ/mol where there are none, and the levels above them are too low. The barrier can still be much higher, with so little water to carry a proton or hydrate the group that leaves."], "members": [{"member": "Si(OH)₃–NH₂", "note": "Associative.", "ωB97M-V": 48.3, "PBE0-D3(BJ)": 60.2, "r²SCAN-D4": 57.3, "LC-ωPBE-D3(BJ)": 58.3, "CCSD(T)": 44.2, "ωB97M-V in C-PCM": 52.5}, {"member": "Si(OH)₃–NHSiH₃", "note": "Associative.", "ωB97M-V": 41.3, "PBE0-D3(BJ)": 47.2, "r²SCAN-D4": 41.3, "LC-ωPBE-D3(BJ)": 42.2, "CCSD(T)": 42.2, "ωB97M-V in C-PCM": 48.6}], "agreement": {"margin": 4.0, "all methods": {"on_each_member's_sign": {"agree": 2, "disagree": 0}, "on_each_pair's_order": {"agree": 0, "disagree": 0, "too_close_to_tell": 1}}, "PBE0-D3(BJ) against ωB97M-V": {"on_each_member's_sign": {"agree": 2, "disagree": 0}, "on_each_pair's_order": {"agree": 1, "disagree": 0}, "mean_difference": 8.9, "mean_absolute_difference_as_percent_of_the_mean_size": 19.9, "mean_absolute_difference_in_changes_between_members_as_percent_of_their_mean_size": 85.7}, "r²SCAN-D4 against ωB97M-V": {"on_each_member's_sign": {"agree": 2, "disagree": 0}, "on_each_pair's_order": {"agree": 1, "disagree": 0}, "mean_difference": 4.5, "mean_absolute_difference_as_percent_of_the_mean_size": 10.0, "mean_absolute_difference_in_changes_between_members_as_percent_of_their_mean_size": 128.6}, "LC-ωPBE-D3(BJ) against ωB97M-V": {"on_each_member's_sign": {"agree": 2, "disagree": 0}, "on_each_pair's_order": {"agree": 1, "disagree": 0}, "mean_difference": 5.45, "mean_absolute_difference_as_percent_of_the_mean_size": 12.2, "mean_absolute_difference_in_changes_between_members_as_percent_of_their_mean_size": 130.0}, "CCSD(T) against ωB97M-V": {"on_each_member's_sign": {"agree": 2, "disagree": 0}, "on_each_pair's_order": {"agree": 0, "disagree": 0, "too_close_to_tell": 1}, "mean_difference": -1.6, "mean_absolute_difference_as_percent_of_the_mean_size": 5.6, "mean_absolute_difference_in_changes_between_members_as_percent_of_their_mean_size": 71.4}, "ωB97M-V in C-PCM against ωB97M-V": {"on_each_member's_sign": {"agree": 2, "disagree": 0}, "on_each_pair's_order": {"agree": 0, "disagree": 0, "too_close_to_tell": 1}, "mean_difference": 5.75, "mean_absolute_difference_as_percent_of_the_mean_size": 12.8, "mean_absolute_difference_in_changes_between_members_as_percent_of_their_mean_size": 44.3}}}, {"quantity": "the path's highest free energy above the separate reactants at 25 °C, in kJ/mol", "methods_and_checks": ["Each cluster is a free molecule, whose name gives the bond that breaks after a dash, or as atoms 1 and 2 of its SMILES, and one step's rate isn't a film's etch rate. The functionals' values are def2-TZVPD single points by PySCF 2.15.1, in SMD water unless another continuum is named, on B3LYP-D4's structures, which a learned potential proposed, and with B3LYP-D4's vibrations. Any CCSD(T) is Psi4 1.11's DLPNO, with MP2's correction to the basis limit and ωB97M-V's solvation. The separate reactants are the cluster alone, and the etchant with its waters, each at 1 mol/L but for water, which is pure. Every method's barrier is along the path whose top is the lowest found by ωB97M-V, though it may start from a minimum beside that path, and every method's highest free energy is on that same path, which needn't be the lowest by the other methods. These calculations missed their check against measurements. ωB97M-V's barriers are 13 kJ/mol (17%) off on average for molecules in water, and order 49 of 53 clearly different pairs rightly, but its differences are about as far off as the measured ones are large. Against films' etch rates it's 27 kJ/mol (30%) off for Si, Ge and their compounds, and 44 (54%) too low for metals' oxides. It orders only 24 of 35 clear pairs of films rightly, and wrongly makes nitride faster than silica in dilute HF, and Ge slower than Si in H₂O₂.", "The continuum alone hydrates a small ion too weakly, so with few waters the separate reactants lie too high, by tens of kJ/mol where there are none, and the levels above them are too low. The barrier can still be much higher, with so little water to carry a proton or hydrate the group that leaves."], "members": [{"member": "Si(OH)₃–NH₂", "ωB97M-V": 45.2, "PBE0-D3(BJ)": 56.2, "r²SCAN-D4": 47.5, "LC-ωPBE-D3(BJ)": 58.3, "CCSD(T)": 41.0, "ωB97M-V in C-PCM": 50.3}, {"member": "Si(OH)₃–NHSiH₃", "ωB97M-V": 36.2, "PBE0-D3(BJ)": 41.0, "r²SCAN-D4": 28.9, "LC-ωPBE-D3(BJ)": 42.2, "CCSD(T)": 37.9, "ωB97M-V in C-PCM": 44.2}], "agreement": {"margin": 4.0, "all methods": {"on_each_member's_sign": {"agree": 2, "disagree": 0}, "on_each_pair's_order": {"agree": 0, "disagree": 0, "too_close_to_tell": 1}}, "PBE0-D3(BJ) against ωB97M-V": {"on_each_member's_sign": {"agree": 2, "disagree": 0}, "on_each_pair's_order": {"agree": 1, "disagree": 0}, "mean_difference": 7.9, "mean_absolute_difference_as_percent_of_the_mean_size": 19.4, "mean_absolute_difference_in_changes_between_members_as_percent_of_their_mean_size": 68.9}, "r²SCAN-D4 against ωB97M-V": {"on_each_member's_sign": {"agree": 2, "disagree": 0}, "on_each_pair's_order": {"agree": 1, "disagree": 0}, "mean_difference": -2.5, "mean_absolute_difference_as_percent_of_the_mean_size": 11.8, "mean_absolute_difference_in_changes_between_members_as_percent_of_their_mean_size": 106.7}, "LC-ωPBE-D3(BJ) against ωB97M-V": {"on_each_member's_sign": {"agree": 2, "disagree": 0}, "on_each_pair's_order": {"agree": 1, "disagree": 0}, "mean_difference": 9.55, "mean_absolute_difference_as_percent_of_the_mean_size": 23.5, "mean_absolute_difference_in_changes_between_members_as_percent_of_their_mean_size": 78.9}, "CCSD(T) against ωB97M-V": {"on_each_member's_sign": {"agree": 2, "disagree": 0}, "on_each_pair's_order": {"agree": 0, "disagree": 0, "too_close_to_tell": 1}, "mean_difference": -1.25, "mean_absolute_difference_as_percent_of_the_mean_size": 7.2, "mean_absolute_difference_in_changes_between_members_as_percent_of_their_mean_size": 65.6}, "ωB97M-V in C-PCM against ωB97M-V": {"on_each_member's_sign": {"agree": 2, "disagree": 0}, "on_each_pair's_order": {"agree": 1, "disagree": 0}, "mean_difference": 6.55, "mean_absolute_difference_as_percent_of_the_mean_size": 16.1, "mean_absolute_difference_in_changes_between_members_as_percent_of_their_mean_size": 32.2}}}]}